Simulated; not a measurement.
{"material": "Fm-3m TmN(100) on Ia-3 Lu₂O₃(100)", "family": "junctions of semiconductors and insulators", "design": {"substrate": "Lu2O3", "film": "TmN", "fit": 1}, "method": "One abrupt interface between two stoichiometric slabs in vacuum, at 0 K, with the film strained to the substrate. Indices are on the axes of each space group's standard setting. Each crystal was relaxed beforehand in r²SCAN+rVV10 in VASP. The learned potential PET-MAD ranked its faces and endings, and with D3 chose the arrangement, and but for magnetic metals and some other magnets set the film's thinning and inner displacements and each slab's far face, which DFT holds as they are. r²SCAN+rVV10 in our DFT code (PAW, 480 eV, dipole correction) relaxed up to 6 Å on each side of the interface, and the same atoms of each slab alone, for up to three pairs of endings. The values are those of the pair with the highest work of separation less the cost of its two cuts, which is the potential's less what the bare slabs gain in DFT. Band edges are those of the unstrained bulk crystals in HSE06, plus any spin–orbit shift from r²SCAN in VASP, lined up by the atoms' potentials in each slab's middle, and followed to the interface along any field there.", "check_against_measurements": {"summary": "The valence offsets were compared with published measurements on 103 pairs, whatever face was measured, and the conduction offsets on 40, many of them derived from measured gaps. They were 0.91 and 0.93 eV off (root mean square). Half of the valence offsets were within 0.38 eV, but 19 missed by over 1 eV, and the worst by 3.9 eV. Sorted afterwards, those with a face that is said to be made neutral by a partly filled plane, or with a warning of a field, did no better than predicting no change, and those with a gap of over 6 eV were about 1.2 eV off. The work and the dipole are unchecked. About a fifth of the library was added after this comparison: most of its magnets, ordered alloys and semimetals, every crystal of over 24 atoms, and those with Pr, Nd or a noble gas.", "properties": {"valence offset": {"bar": "missed, with a mean error in a change of 0.92 eV, against a bar of 0.35 and 1.76 for predicting no change", "least_change_taken_as_resolved": "0.95 eV"}, "conduction offset": {"bar": "missed, with a mean error in a change of 0.70 eV, against a bar of 0.35 and 1.42 for predicting no change", "least_change_taken_as_resolved": "0.95 eV"}}}, "warnings": ["The 4f electrons of Tm and Lu are held in the core, as for a trivalent atom, by pslibrary's PAW files with an added f projector that was set by agreement with VASP.", "Only those faces of Lu₂O₃ that have small cells were tried, so it may have one of lower energy.", "Nothing tests how far the two crystals would react in time, or whether this interface could be grown. Other faces, endings or oxygen contents can give very different values."], "caution": "Some of these results are doubtful; see the notes after them.", "substrate": {"formula": "Lu2O3", "space_group": "Ia-3", "face": "(100)", "cells_in_the_ending": 1, "outer_planes_before_relaxing": "O, Lu₂ at 1.2 Å, Lu₂ at 1.6 Å, O₇ at 2.4 Å (the cut goes through a plane of O₈, and leaves it partly filled, with O)", "on_the_relaxed_bare_face": "each element's outermost atom lies at a depth of 0.0 Å for O and 1.1 Å for Lu", "hse06_gap_eV": 5.72, "r2scan_rvv10_gap_without_spin_orbit_coupling_eV": 4.64, "spin_orbit_coupling_included": true, "bare_ionisation_energy_eV": 6.32, "bare_electron_affinity_eV": 0.6}, "film": {"formula": "TmN", "space_group": "Fm-3m", "face": "(100)", "cells_in_the_ending": 1, "outer_planes_before_relaxing": "TmN, TmN at 2.4 Å", "on_the_relaxed_bare_face": "each element's outermost atom lies at a depth of 0.0 Å for Tm and 0.0 Å for N", "note": "The lattice lengths are the unstrained crystal's, and the bare levels the strained film's.", "hse06_gap_eV": 0.94, "r2scan_rvv10_gap_without_spin_orbit_coupling_eV": 0.48, "spin_orbit_coupling_included": true, "bare_ionisation_energy_eV": 4.14, "bare_electron_affinity_eV": 3.2}, "fit": "9 cells of TmN(100) on 1 of Lu₂O₃(100), with [01-1] along [001], in 104.8 Å² and 340 atoms; the film is strained by +1.1% and +1.1% in the plane and −0.2% along its normal", "values": {"valence_offset_eV": 2.26, "conduction_offset_eV": -2.52, "work_of_separation_J_per_m2": 1.07, "shortest_distance_across_A": 2.07, "interface_dipole_eV": 0.08, "alignment": "straddling (type I), with the lower conduction edge in TmN and the higher valence edge in TmN"}, "standard_errors": {}, "definitions": {"valence_offset_eV": "The film's valence edge less the substrate's.", "conduction_offset_eV": "The film's conduction edge less the substrate's.", "work_of_separation_J_per_m2": "The energy to part the interface into two relaxed slabs, with the film still strained.", "shortest_distance_across_A": "The shortest distance between an atom of the substrate and one of the film.", "interface_dipole_eV": "How far joining raises the film's levels against the substrate's, from where a common vacuum level puts them."}, "search": ["the learned potential PET-MAD, with D3's dispersion, relaxed 32 placings of 2 pairs of endings, and has a work of separation of 1.09 J/m² for this one", "Lu₂O₃ ends, before relaxing and in one cell of its face, in O, Lu₂ at 1.2 Å, Lu₂ at 1.6 Å, O₇ at 2.4 Å (the cut goes through a plane of O₈, and leaves it partly filled, with O)", "TmN ends, before relaxing and in one cell of its face, in TmN, TmN at 2.4 Å", "the potential has no spin, and was given Y in place of Tm"], "other_endings": ["in the same DFT with Lu₂O₃ ending in O₂, Lu₂ at 1.2 Å, Lu₂ at 1.6 Å, O₆ at 2.4 Å (the cut goes through a plane of O₈, and leaves it partly filled, with O₂), which ranks 0.09 J/m² behind: valence offset +2.98 eV, conduction offset −1.80 eV, dipole −0.68 eV and work of separation 0.91 J/m², with a bare ionisation energy of 7.80 eV for Lu₂O₃ and Tm–O nearest across (its joined cell's furthest atom, of O, moved 0.77 Å; less sure, for states deep in a bare slab's gap)"], "bonding": "shortest distance across 2.07 Å (Tm–O, the film's atom first); contacts within 1.17 times their covalent radii and 0.7 Å of both atoms' shortest: Tm–O 4.8 per nm² at 2.07–2.58 Å, N–Lu 3.8 per nm² at 2.24–2.51 Å", "structure": {"cell_A": [[10.239, 0.0, 0.0], [0.0, 10.239, 0.0], [0.0, 0.0, 60.48]], "symbols": "O Lu Lu Lu Lu O O O O O O O O O O O Lu Lu Lu Lu Lu Lu Lu Lu O O O O O O O O O O O O Lu Lu Lu Lu Lu Lu Lu Lu O O O O O O O O O O O O Lu Lu Lu Lu Lu Lu Lu Lu O O O O O O O O O O O O Lu Lu Lu Lu Lu Lu Lu Lu O O O O O O O O O O O O Lu Lu Lu Lu Lu Lu Lu Lu O O O O O O O O O O O O Lu Lu Lu Lu Lu Lu Lu Lu O O O O O O O O O O O O Lu Lu Lu Lu Lu Lu Lu Lu O O O O O O O O O O O Lu Lu Lu Lu O Tm N Tm N Tm N Tm N Tm N Tm N Tm N Tm N Tm N Tm N Tm N Tm N Tm N Tm N Tm N Tm N Tm N Tm N Tm N Tm N Tm N Tm N Tm N Tm N Tm N Tm N Tm N Tm N Tm N Tm N Tm N Tm N Tm N Tm N Tm N Tm N Tm N Tm N Tm N Tm N Tm N Tm N Tm N Tm N Tm N Tm N Tm N Tm N Tm N Tm N Tm N Tm N Tm N Tm N Tm N Tm N Tm N Tm N Tm N Tm N Tm N Tm N Tm N Tm N Tm N Tm N Tm N Tm N Tm N Tm N Tm N Tm N Tm N Tm N Tm N Tm N Tm N Tm N Tm N Tm N Tm N Tm N Tm N Tm N Tm N Tm N Tm N Tm N Tm N Tm N", "substrate_atoms": 160, "positions_from_the_learned_potential_A": [[8.64, 6.4, 7.56], [4.77, 7.44, 8.76], [9.75, 7.62, 8.76], [2.53, 0.13, 9.1], [7.92, 5.1, 9.01], [1.36, 8.55, 9.5], [9.25, 3.62, 9.77], [6.37, 6.76, 9.71], [3.85, 1.58, 9.73], [3.63, 6.19, 9.82], [8.79, 9.01, 9.85], [6.96, 0.85, 9.99], [6.46, 4.0, 10.2], [1.24, 1.13, 10.29], [9.1, 6.34, 10.33], [4.07, 9.03, 9.86], [7.63, 7.8, 11.2], [7.76, 2.46, 10.95], [2.67, 2.43, 11.26], [2.55, 7.62, 11.16], [5.29, 0.43, 10.99], [10.12, 4.73, 11.31], [10.18, 9.93, 11.17], [5.22, 5.33, 11.18], [9.19, 1.22, 12.25], [4.03, 3.87, 12.22], [6.14, 9.03, 12.22], [1.13, 6.34, 12.17], [3.58, 1.1, 12.55], [1.57, 9.1, 12.48], [6.69, 6.24, 12.54], [8.69, 4.01, 12.6], [3.88, 6.68, 12.64], [6.37, 1.62, 12.62], [8.98, 8.69, 12.69], [1.26, 3.55, 12.55], [2.58, 5.12, 13.43], [7.64, 0.05, 13.42], [9.9, 2.55, 13.78], [0.33, 7.69, 13.76], [5.44, 7.68, 13.76], [4.82, 2.54, 13.77], [7.67, 5.12, 14.12], [2.56, 10.23, 14.1], [6.35, 3.56, 14.9], [3.89, 8.68, 14.9], [1.23, 1.56, 14.9], [9.01, 6.68, 14.9], [6.68, 9.13, 15.02], [8.68, 1.11, 15.02], [3.56, 4.01, 15.02], [1.56, 6.23, 15.02], [1.11, 9.01, 15.35], [6.23, 6.35, 15.35], [4.01, 1.23, 15.35], [9.13, 3.89, 15.35], [2.56, 2.56, 16.35], [2.56, 7.68, 16.35], [7.68, 7.68, 16.35], [7.68, 2.56, 16.35], [0.0, 5.46, 16.35], [5.12, 9.9, 16.35], [5.12, 4.78, 16.35], [0.0, 0.34, 16.35], [4.01, 6.35, 17.35], [9.13, 9.01, 17.35], [1.11, 3.89, 17.35], [6.23, 1.23, 17.35], [8.68, 6.23, 17.68], [6.68, 4.01, 17.68], [1.56, 1.11, 17.68], [3.56, 9.13, 17.68], [9.01, 1.56, 17.8], [1.23, 6.68, 17.8], [3.89, 3.56, 17.8], [6.35, 8.68, 17.8], [7.68, 0.0, 18.57], [2.56, 5.12, 18.57], [4.78, 7.68, 18.91], [5.46, 2.56, 18.91], [0.34, 2.56, 18.91], [9.9, 7.68, 18.91], [2.56, 0.0, 19.25], [7.68, 5.12, 19.25], [1.23, 8.68, 20.02], [9.01, 3.56, 20.02], [6.35, 6.68, 20.02], [3.89, 1.56, 20.02], [1.56, 4.01, 20.14], [3.56, 6.23, 20.14], [8.68, 9.13, 20.14], [6.68, 1.11, 20.14], [6.23, 3.89, 20.47], [1.11, 1.23, 20.47], [9.13, 6.35, 20.47], [4.01, 9.01, 20.47], [7.68, 7.68, 21.47], [7.68, 2.56, 21.47], [2.56, 2.56, 21.47], [2.56, 7.68, 21.47], [5.12, 0.34, 21.47], [0.0, 4.78, 21.47], [0.0, 9.9, 21.47], [5.12, 5.46, 21.47], [9.13, 1.23, 22.47], [4.01, 3.89, 22.47], [6.23, 9.01, 22.47], [1.11, 6.35, 22.47], [3.56, 1.11, 22.8], [1.56, 9.13, 22.8], [6.68, 6.23, 22.8], [8.68, 4.01, 22.8], [3.89, 6.68, 22.92], [6.35, 1.56, 22.92], [9.01, 8.68, 22.92], [1.23, 3.56, 22.92], [2.58, 5.11, 23.73], [7.68, 0.0, 23.73], [9.98, 2.54, 24.1], [0.32, 7.7, 24.0], [5.4, 7.72, 24.01], [4.77, 2.57, 24.03], [7.7, 5.17, 24.36], [2.54, 0.03, 24.39], [6.38, 3.58, 25.08], [3.83, 8.69, 25.11], [1.27, 1.55, 25.36], [8.95, 6.75, 25.32], [6.62, 9.18, 25.34], [8.75, 1.07, 25.4], [3.56, 3.97, 25.33], [1.57, 6.31, 25.22], [0.98, 9.02, 25.54], [6.22, 6.4, 25.51], [4.05, 1.26, 25.56], [9.16, 3.9, 25.65], [2.68, 2.43, 26.84], [2.48, 7.85, 26.72], [7.47, 7.77, 26.61], [7.66, 2.59, 26.45], [0.14, 5.61, 26.51], [4.85, 9.89, 26.7], [5.12, 4.91, 26.54], [0.09, 0.18, 26.77], [3.96, 6.44, 27.41], [8.84, 9.1, 27.64], [1.26, 4.01, 27.22], [6.07, 1.24, 27.65], [6.99, 4.32, 27.73], [1.03, 1.35, 28.37], [2.99, 9.69, 27.61], [8.35, 1.92, 28.68], [1.14, 6.72, 28.07], [4.22, 3.64, 28.16], [6.03, 8.55, 28.21], [7.37, 10.14, 28.71], [2.68, 5.29, 28.63], [6.09, 2.95, 28.93], [10.23, 3.08, 28.77], [1.78, 3.6, 29.64], [6.65, 2.99, 52.92], [4.94, 4.69, 52.88], [4.94, 4.69, 50.52], [6.64, 2.99, 50.54], [6.65, 2.99, 48.04], [4.94, 4.69, 48.04], [4.94, 4.69, 45.65], [6.65, 2.99, 45.65], [6.65, 2.99, 43.27], [4.94, 4.69, 43.27], [4.94, 4.69, 40.89], [6.65, 2.99, 40.89], [6.65, 2.99, 38.5], [4.94, 4.69, 38.5], [4.94, 4.69, 36.12], [6.65, 2.99, 36.12], [6.64, 2.99, 33.66], [4.92, 4.74, 33.63], [4.84, 4.69, 31.34], [6.57, 3.04, 31.12], [10.06, 2.99, 52.92], [8.35, 4.69, 52.88], [8.36, 4.69, 50.52], [10.06, 2.99, 50.54], [10.06, 2.99, 48.04], [8.35, 4.69, 48.04], [8.35, 4.69, 45.65], [10.06, 2.99, 45.65], [10.06, 2.99, 43.27], [8.35, 4.69, 43.27], [8.35, 4.69, 40.89], [10.06, 2.99, 40.89], [10.06, 2.99, 38.5], [8.35, 4.69, 38.5], [8.35, 4.69, 36.12], [10.06, 2.99, 36.12], [10.07, 2.96, 33.65], [8.31, 4.7, 33.61], [8.28, 4.78, 31.28], [9.91, 3.07, 31.18], [3.23, 2.99, 52.92], [1.52, 4.69, 52.88], [1.53, 4.69, 50.52], [3.23, 2.99, 50.54], [3.23, 2.99, 48.04], [1.53, 4.69, 48.04], [1.53, 4.69, 45.65], [3.23, 2.99, 45.65], [3.23, 2.99, 43.27], [1.53, 4.69, 43.27], [1.53, 4.69, 40.89], [3.23, 2.99, 40.89], [3.23, 2.99, 38.5], [1.53, 4.69, 38.5], [1.53, 4.69, 36.12], [3.23, 2.99, 36.12], [3.2, 2.93, 33.68], [1.52, 4.69, 33.71], [1.44, 4.7, 31.4], [3.44, 2.82, 31.48], [6.65, 9.81, 52.92], [4.94, 1.28, 52.88], [4.94, 1.28, 50.52], [6.64, 9.81, 50.54], [6.65, 9.81, 48.04], [4.94, 1.28, 48.04], [4.94, 1.28, 45.65], [6.65, 9.81, 45.65], [6.65, 9.81, 43.27], [4.94, 1.28, 43.27], [4.94, 1.28, 40.89], [6.65, 9.81, 40.89], [6.65, 9.81, 38.5], [4.94, 1.28, 38.5], [4.94, 1.28, 36.12], [6.65, 9.81, 36.12], [6.65, 9.78, 33.67], [5.01, 1.22, 33.66], [4.94, 1.19, 31.37], [6.76, 9.86, 30.85], [10.06, 9.81, 52.92], [8.35, 1.28, 52.88], [8.36, 1.28, 50.52], [10.06, 9.81, 50.54], [10.06, 9.81, 48.04], [8.35, 1.28, 48.04], [8.35, 1.28, 45.65], [10.06, 9.81, 45.65], [10.06, 9.81, 43.27], [8.35, 1.28, 43.27], [8.35, 1.28, 40.89], [10.06, 9.81, 40.89], [10.06, 9.81, 38.5], [8.35, 1.28, 38.5], [8.35, 1.28, 36.12], [10.06, 9.81, 36.12], [10.13, 9.84, 33.56], [8.33, 1.3, 33.59], [8.46, 1.35, 31.22], [10.09, 9.83, 31.21], [3.23, 9.81, 52.92], [1.52, 1.28, 52.88], [1.53, 1.28, 50.52], [3.23, 9.81, 50.54], [3.23, 9.81, 48.04], [1.53, 1.28, 48.04], [1.53, 1.28, 45.65], [3.23, 9.81, 45.65], [3.23, 9.81, 43.27], [1.53, 1.28, 43.27], [1.53, 1.28, 40.89], [3.23, 9.81, 40.89], [3.23, 9.81, 38.5], [1.53, 1.28, 38.5], [1.53, 1.28, 36.12], [3.23, 9.81, 36.12], [3.23, 9.76, 33.55], [1.51, 1.28, 33.71], [1.71, 1.31, 30.74], [3.28, 9.75, 31.15], [6.65, 6.4, 52.92], [4.94, 8.11, 52.88], [4.94, 8.11, 50.52], [6.64, 6.4, 50.54], [6.65, 6.4, 48.04], [4.94, 8.11, 48.04], [4.94, 8.11, 45.65], [6.65, 6.4, 45.65], [6.65, 6.4, 43.27], [4.94, 8.11, 43.27], [4.94, 8.11, 40.89], [6.65, 6.4, 40.89], [6.65, 6.4, 38.5], [4.94, 8.11, 38.5], [4.94, 8.11, 36.12], [6.65, 6.4, 36.12], [6.59, 6.47, 33.61], [4.93, 8.11, 33.79], [5.05, 8.07, 30.35], [6.58, 6.48, 31.22], [10.06, 6.4, 52.92], [8.35, 8.11, 52.88], [8.36, 8.11, 50.52], [10.06, 6.4, 50.54], [10.06, 6.4, 48.04], [8.35, 8.11, 48.04], [8.35, 8.11, 45.65], [10.06, 6.4, 45.65], [10.06, 6.4, 43.27], [8.35, 8.11, 43.27], [8.35, 8.11, 40.89], [10.06, 6.4, 40.89], [10.06, 6.4, 38.5], [8.35, 8.11, 38.5], [8.35, 8.11, 36.12], [10.06, 6.4, 36.12], [10.06, 6.44, 33.66], [8.34, 8.14, 33.58], [8.41, 8.1, 31.24], [10.01, 6.4, 31.34], [3.23, 6.4, 52.92], [1.52, 8.11, 52.88], [1.53, 8.11, 50.52], [3.23, 6.4, 50.54], [3.23, 6.4, 48.04], [1.53, 8.11, 48.04], [1.53, 8.11, 45.65], [3.23, 6.4, 45.65], [3.23, 6.4, 43.27], [1.53, 8.11, 43.27], [1.53, 8.11, 40.89], [3.23, 6.4, 40.89], [3.23, 6.4, 38.5], [1.53, 8.11, 38.5], [1.53, 8.11, 36.12], [3.23, 6.4, 36.12], [3.25, 6.45, 33.69], [1.56, 8.08, 33.55], [1.53, 8.09, 30.98], [3.17, 6.28, 30.78]], "relaxed_positions_A": [[8.64, 6.4, 7.56], [4.77, 7.44, 8.76], [9.75, 7.62, 8.76], [2.53, 0.13, 9.1], [7.92, 5.1, 9.01], [1.36, 8.55, 9.5], [9.25, 3.62, 9.77], [6.37, 6.76, 9.71], [3.85, 1.58, 9.73], [3.63, 6.19, 9.82], [8.79, 9.01, 9.85], [6.96, 0.85, 9.99], [6.46, 4.0, 10.2], [1.24, 1.13, 10.29], [9.1, 6.34, 10.33], [4.07, 9.03, 9.86], [7.63, 7.8, 11.2], [7.76, 2.46, 10.95], [2.67, 2.43, 11.26], [2.55, 7.62, 11.16], [5.29, 0.43, 10.99], [10.12, 4.73, 11.31], [10.18, 9.93, 11.17], [5.22, 5.33, 11.18], [9.19, 1.22, 12.25], [4.03, 3.87, 12.22], [6.14, 9.03, 12.22], [1.13, 6.34, 12.17], [3.58, 1.1, 12.55], [1.57, 9.1, 12.48], [6.69, 6.24, 12.54], [8.69, 4.01, 12.6], [3.88, 6.68, 12.64], [6.37, 1.62, 12.62], [8.98, 8.69, 12.69], [1.26, 3.55, 12.55], [2.58, 5.12, 13.43], [7.64, 0.05, 13.42], [9.9, 2.55, 13.78], [0.33, 7.69, 13.76], [5.44, 7.68, 13.76], [4.82, 2.54, 13.77], [7.67, 5.12, 14.12], [2.56, 10.23, 14.1], [6.35, 3.56, 14.9], [3.89, 8.68, 14.9], [1.23, 1.56, 14.9], [9.01, 6.68, 14.9], [6.68, 9.13, 15.02], [8.68, 1.11, 15.02], [3.56, 4.01, 15.02], [1.56, 6.23, 15.02], [1.11, 9.01, 15.35], [6.23, 6.35, 15.35], [4.01, 1.23, 15.35], [9.13, 3.89, 15.35], [2.56, 2.56, 16.35], [2.56, 7.68, 16.35], [7.68, 7.68, 16.35], [7.68, 2.56, 16.35], [0.0, 5.46, 16.35], [5.12, 9.9, 16.35], [5.12, 4.78, 16.35], [0.0, 0.34, 16.35], [4.01, 6.35, 17.35], [9.13, 9.01, 17.35], [1.11, 3.89, 17.35], [6.23, 1.23, 17.35], [8.68, 6.23, 17.68], [6.68, 4.01, 17.68], [1.56, 1.11, 17.68], [3.56, 9.13, 17.68], [9.01, 1.56, 17.8], [1.23, 6.68, 17.8], [3.89, 3.56, 17.8], [6.35, 8.68, 17.8], [7.68, 0.0, 18.57], [2.56, 5.12, 18.57], [4.78, 7.68, 18.91], [5.46, 2.56, 18.91], [0.34, 2.56, 18.91], [9.9, 7.68, 18.91], [2.56, 0.0, 19.25], [7.68, 5.12, 19.25], [1.23, 8.68, 20.02], [9.01, 3.56, 20.02], [6.35, 6.68, 20.02], [3.89, 1.56, 20.02], [1.56, 4.01, 20.14], [3.56, 6.23, 20.14], [8.68, 9.13, 20.14], [6.68, 1.11, 20.14], [6.23, 3.89, 20.47], [1.11, 1.23, 20.47], [9.13, 6.35, 20.47], [4.01, 9.01, 20.47], [7.68, 7.68, 21.47], [7.68, 2.56, 21.47], [2.56, 2.56, 21.47], [2.56, 7.68, 21.47], [5.12, 0.34, 21.47], [0.0, 4.78, 21.47], [0.0, 9.9, 21.47], [5.12, 5.46, 21.47], [9.13, 1.23, 22.47], [4.01, 3.89, 22.47], [6.23, 9.01, 22.47], [1.11, 6.35, 22.47], [3.56, 1.11, 22.8], [1.56, 9.13, 22.8], [6.68, 6.23, 22.8], [8.68, 4.01, 22.8], [3.89, 6.68, 22.92], [6.35, 1.56, 22.92], [9.01, 8.68, 22.92], [1.23, 3.56, 22.92], [2.58, 5.11, 23.71], [7.68, 0.0, 23.71], [9.97, 2.54, 24.08], [0.32, 7.71, 23.99], [5.42, 7.71, 24.0], [4.76, 2.56, 24.02], [7.7, 5.16, 24.36], [2.55, 0.02, 24.39], [6.37, 3.57, 25.05], [3.85, 8.69, 25.08], [1.26, 1.54, 25.31], [8.96, 6.74, 25.3], [6.63, 9.16, 25.3], [8.75, 1.08, 25.35], [3.56, 3.96, 25.28], [1.57, 6.31, 25.17], [1.0, 9.01, 25.52], [6.23, 6.39, 25.49], [4.04, 1.25, 25.53], [9.16, 3.89, 25.62], [2.67, 2.44, 26.78], [2.51, 7.83, 26.65], [7.46, 7.78, 26.58], [7.65, 2.58, 26.41], [0.16, 5.61, 26.47], [4.87, 9.88, 26.66], [5.12, 4.88, 26.49], [0.08, 0.19, 26.72], [3.94, 6.4, 27.34], [8.82, 9.13, 27.54], [1.27, 4.02, 27.18], [6.1, 1.23, 27.56], [6.95, 4.28, 27.66], [1.07, 1.37, 28.25], [3.03, 9.63, 27.54], [8.36, 1.92, 28.62], [1.17, 6.7, 27.98], [4.19, 3.63, 28.07], [6.05, 8.57, 28.16], [7.38, 10.15, 28.65], [2.67, 5.28, 28.57], [6.06, 2.93, 28.86], [10.26, 3.05, 28.7], [1.77, 3.62, 29.6], [6.64, 3.03, 52.59], [4.93, 4.73, 52.55], [4.94, 4.73, 50.19], [6.64, 3.03, 50.21], [6.64, 3.03, 47.71], [4.94, 4.73, 47.71], [4.94, 4.73, 45.32], [6.64, 3.03, 45.32], [6.64, 3.03, 42.94], [4.94, 4.73, 42.94], [4.94, 4.73, 40.56], [6.64, 3.03, 40.56], [6.64, 3.03, 38.17], [4.94, 4.73, 38.17], [4.94, 4.73, 35.79], [6.64, 3.03, 35.79], [6.65, 3.02, 33.45], [4.92, 4.78, 33.42], [4.85, 4.7, 31.21], [6.57, 3.06, 31.03], [10.06, 3.03, 52.59], [8.34, 4.73, 52.55], [8.35, 4.73, 50.19], [10.05, 3.03, 50.21], [10.06, 3.03, 47.71], [8.35, 4.73, 47.71], [8.35, 4.73, 45.32], [10.06, 3.03, 45.32], [10.06, 3.03, 42.94], [8.35, 4.73, 42.94], [8.35, 4.73, 40.56], [10.06, 3.03, 40.56], [10.06, 3.03, 38.17], [8.35, 4.73, 38.17], [8.35, 4.73, 35.79], [10.06, 3.03, 35.79], [10.06, 3.01, 33.42], [8.3, 4.74, 33.41], [8.27, 4.81, 31.16], [9.88, 3.1, 31.09], [3.23, 3.03, 52.59], [1.52, 4.73, 52.55], [1.52, 4.73, 50.19], [3.23, 3.03, 50.21], [3.23, 3.03, 47.71], [1.52, 4.73, 47.71], [1.52, 4.73, 45.32], [3.23, 3.03, 45.32], [3.23, 3.03, 42.94], [1.52, 4.73, 42.94], [1.52, 4.73, 40.56], [3.23, 3.03, 40.56], [3.23, 3.03, 38.17], [1.52, 4.73, 38.17], [1.52, 4.73, 35.79], [3.23, 3.03, 35.79], [3.18, 2.99, 33.46], [1.5, 4.72, 33.49], [1.38, 4.8, 31.25], [3.48, 2.85, 31.32], [6.64, 9.85, 52.59], [4.93, 1.32, 52.55], [4.94, 1.32, 50.19], [6.64, 9.85, 50.21], [6.64, 9.85, 47.71], [4.94, 1.32, 47.71], [4.94, 1.32, 45.32], [6.64, 9.85, 45.32], [6.64, 9.85, 42.94], [4.94, 1.32, 42.94], [4.94, 1.32, 40.56], [6.64, 9.85, 40.56], [6.64, 9.85, 38.17], [4.94, 1.32, 38.17], [4.94, 1.32, 35.79], [6.64, 9.85, 35.79], [6.64, 9.81, 33.43], [5.0, 1.24, 33.45], [4.93, 1.22, 31.25], [6.73, 9.86, 30.82], [10.06, 9.85, 52.59], [8.34, 1.32, 52.55], [8.35, 1.32, 50.19], [10.05, 9.85, 50.21], [10.06, 9.85, 47.71], [8.35, 1.32, 47.71], [8.35, 1.32, 45.32], [10.06, 9.85, 45.32], [10.06, 9.85, 42.94], [8.35, 1.32, 42.94], [8.35, 1.32, 40.56], [10.06, 9.85, 40.56], [10.06, 9.85, 38.17], [8.35, 1.32, 38.17], [8.35, 1.32, 35.79], [10.06, 9.85, 35.79], [10.13, 9.9, 33.36], [8.34, 1.34, 33.39], [8.46, 1.39, 31.09], [10.04, 9.83, 31.08], [3.23, 9.85, 52.59], [1.52, 1.32, 52.55], [1.52, 1.32, 50.19], [3.23, 9.85, 50.21], [3.23, 9.85, 47.71], [1.52, 1.32, 47.71], [1.52, 1.32, 45.32], [3.23, 9.85, 45.32], [3.23, 9.85, 42.94], [1.52, 1.32, 42.94], [1.52, 1.32, 40.56], [3.23, 9.85, 40.56], [3.23, 9.85, 38.17], [1.52, 1.32, 38.17], [1.52, 1.32, 35.79], [3.23, 9.85, 35.79], [3.24, 9.79, 33.36], [1.51, 1.34, 33.42], [1.74, 1.4, 30.74], [3.25, 9.84, 31.06], [6.64, 6.44, 52.59], [4.93, 8.15, 52.55], [4.94, 8.15, 50.19], [6.64, 6.44, 50.21], [6.64, 6.44, 47.71], [4.94, 8.15, 47.71], [4.94, 8.15, 45.32], [6.64, 6.44, 45.32], [6.64, 6.44, 42.94], [4.94, 8.15, 42.94], [4.94, 8.15, 40.56], [6.64, 6.44, 40.56], [6.64, 6.44, 38.17], [4.94, 8.15, 38.17], [4.94, 8.15, 35.79], [6.64, 6.44, 35.79], [6.58, 6.51, 33.4], [4.93, 8.14, 33.49], [5.12, 8.12, 30.36], [6.6, 6.49, 31.07], [10.06, 6.44, 52.59], [8.34, 8.15, 52.55], [8.35, 8.15, 50.19], [10.05, 6.44, 50.21], [10.06, 6.44, 47.71], [8.35, 8.15, 47.71], [8.35, 8.15, 45.32], [10.06, 6.44, 45.32], [10.06, 6.44, 42.94], [8.35, 8.15, 42.94], [8.35, 8.15, 40.56], [10.06, 6.44, 40.56], [10.06, 6.44, 38.17], [8.35, 8.15, 38.17], [8.35, 8.15, 35.79], [10.06, 6.44, 35.79], [10.05, 6.48, 33.46], [8.34, 8.16, 33.39], [8.45, 8.13, 31.12], [9.98, 6.43, 31.19], [3.23, 6.44, 52.59], [1.52, 8.15, 52.55], [1.52, 8.15, 50.19], [3.23, 6.44, 50.21], [3.23, 6.44, 47.71], [1.52, 8.15, 47.71], [1.52, 8.15, 45.32], [3.23, 6.44, 45.32], [3.23, 6.44, 42.94], [1.52, 8.15, 42.94], [1.52, 8.15, 40.56], [3.23, 6.44, 40.56], [3.23, 6.44, 38.17], [1.52, 8.15, 38.17], [1.52, 8.15, 35.79], [3.23, 6.44, 35.79], [3.25, 6.5, 33.41], [1.56, 8.13, 33.34], [1.55, 8.19, 30.91], [3.14, 6.3, 30.8]], "largest_force_eV_per_A": 0.058}, "notes_on_the_results": {"known_limit": "Where our DFT code holds a lanthanide's 4f shell in the core, it uses pslibrary's PAW files with an added f projector. That projector was set by agreement with VASP, so a repeat in VASP isn't wholly independent. ", "warnings": ["Alone, the slab of Lu₂O₃ has states deep in its gap, as a face that isn't fully reconstructed does. Its bare levels, the dipole and the work may therefore be far from a real surface's, and so may the line-up where the crystals hardly bond.", "Alone, the slab of Lu₂O₃ has rearranged, moving an atom of O by 1.6 Å. Its bare levels are that slab's, and the work is measured against it."]}, "run_times": ["structure search with the learned potential PET-MAD and D3 (340 atoms): 643 s on 16 vCPUs (AMD EPYC).", "r²SCAN+rVV10 potentials and edges of a bulk crystal in our DFT code (40 atoms): 13 s on 16 vCPUs (AMD EPYC).", "HSE06 band edges of a bulk crystal in our DFT code (40 atoms): 102 s on 60 vCPUs (AMD EPYC).", "r²SCAN+rVV10 potentials and edges of a bulk crystal in our DFT code (2 atoms): 4 s on 16 vCPUs (AMD EPYC).", "HSE06 band edges of a bulk crystal in our DFT code (2 atoms): 7 s on 16 vCPUs (AMD EPYC).", "r²SCAN+rVV10 relaxation of a slab in our DFT code, 7 runs (160 to 340 atoms): 864 to 24,989 s each on 16 vCPUs (AMD EPYC, Intel Xeon).", "r²SCAN+rVV10 single point of a slab in our DFT code, 4 runs (160 to 340 atoms): 330 to 4,176 s each on 16 vCPUs (AMD EPYC, Intel Xeon).", "r²SCAN+rVV10 relaxation of a slab in our DFT code (180 atoms): 635 s on 16 vCPUs (Intel Xeon).", "r²SCAN+rVV10 single point of a slab in our DFT code (180 atoms): 170 s on 16 vCPUs (Intel Xeon)."]}